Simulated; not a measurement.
{"property": "local vibrational modes of a defect", "host": "monoclinic HfO₂", "formula": "HfO2", "defect": "N on a site of O paired with N on a site of O", "symbol": "N_O–N_O", "charge": "+3", "space_group_of_the_host": "P2_1/c", "series": ["Local modes of N on a site of O paired with another defect, in monoclinic HfO₂", "Local modes of N_O–N_O in monoclinic HfO₂, by charge", "Local modes of N_O–N_O(+3) across hosts"], "method": "Every value is calculated by DFT, and not measured, in the plane-wave PAW program VASP 6.6.1, and is in the meta-GGA r²SCAN unless it's under another method's name. The cell has 96 sites, on the lattice of r²SCAN in our DFT code, with one mean-value k-point, a cutoff of 500 eV and the PAW files Hf_sv_GW, N_GW_new and O_GW_new. Its charge has a uniform background, and its forces no correction for that. Each run began with a rough one in PBEsol, from neutral atoms, whose mismatch in charge can set off a BRMIX warning there. The form and spin that it starts from were the lowest at this charge in HSE06, in a search of many sites, shapes and spins in our DFT code, on an earlier build, in which this charge is stable for some Fermi levels. That leaves out states whose carrier spreads into the host's bands. Such a search misses a lower form in about 4% of cases. r²SCAN relaxed that start, and moved each light atom (N#2 and N#1) by ±0.02 Å along three axes. The other force constants began as the perfect supercell's in r²SCAN, with guessed springs for new bonds. Those that a local mode needs were then calculated, by further moves along it, until at least 95% of it lay along calculated moves. That analysis is by our own code. To compare methods, the screened hybrid HSE06 and the GGAs PBEsol and RPBE were each set to relax the defect in that cell, and to move it there along the highest of those modes, up to three (only the highest of a degenerate set), allowing for a small change in their shape. All keep that one lattice. Each method's own would change its values. There is no dispersion term, spin–orbit coupling, temperature or zero-point expansion of the lattice.", "lab_check": "For modes of heavier atoms, r²SCAN passed a check against 45 measured lines in semiconductors, with none in an oxide. It found no mode for one. Its harmonic values of the rest were 2.0% off on average and 9% at worst, and its changes between defects in one host were 8% off, with the right sign in 269 of the 270 that were over 3%. HSE06 was about 2% off, and PBEsol and RPBE 3 to 4% too low. Over both H and heavier atoms, 45 isotope shifts were 4.6% off. Most of the measured lines were read in abstracts, reviews and tables, and no mode in a gap of the host's bands was among them.", "known_error": "In 95 defects in oxides, nitrides and other crystals with wide gaps, a cell of about twice this size changed local modes by 0.5% on average and 2.6% at most, but for one that relaxed otherwise. A 2×2×2 k-mesh changed those of about 120 defects by 0.2% on average and 3% at most. Harder PAW files at 950 eV changed 115 defects' modes by 0.5% on average and 7% at most. Moving every atom changed three defects' by at most 0.2%. A mode near a band's edge can count as local in one cell and not in another, and one can be missed if it's weakly localised, above all in a gap, or if it lies mostly on a displaced neighbour. Under 1,000 cm⁻¹ HSE06's values, which come from its forces, are now and then rough. ", "definitions": "A local mode here lies outside the perfect crystal's phonon bands (over 1% above their top, or in a gap and 2.5% clear of them), and has at least 30% of its kinetic energy on the light atoms and their neighbours. The defect's other atoms may have modes of their own, which are given apart, and only where they were calculated and lie over 2% above the bands. The point group is that of the atoms within about 3 Å of the defect, to 0.05 Å. Modes that it makes degenerate are given as one, at their mean, since the cell's shape and its k-points can split them, and can lower the point group too. Wavenumbers are harmonic unless they're called anharmonic, and are for each element's commonest isotope. Whether a mode shows in infrared absorption or Raman scattering isn't calculated. A light atom's force constants and own wavenumbers are with every other atom held, along its three principal axes, and aren't lines of a spectrum. Its quartiles are those of the wavenumbers among which its kinetic energy along that axis is shared once all atoms move. Inside the host's bands these are rough, since they rest mostly on the perfect crystal's force constants, and are no sharp lines. A small v is a vacancy.", "structure_in_r²SCAN": {"shape": "One N lies 0.97 Å from a 3-fold site of O, with 1 N at 1.18 Å, 3 Hf at 2.27 to 2.85 Å and 5 O at 2.58 to 2.82 Å. One N lies 0.97 Å from a 3-fold site of O, with 1 N at 1.18 Å, 3 Hf at 2.33 to 2.84 Å and 7 O at 2.47 to 2.99 Å. Those two atoms are 1.18 Å apart.", "point_group": "C1", "atoms_Å": {"N#1": "0.000 0.000 0.000", "N#2": "0.226 -1.129 0.242", "Hf#3": "-2.003 -0.721 0.790", "Hf#4": "1.430 1.988 0.287", "Hf#5": "1.345 -3.331 0.162", "Hf#6": "0.857 -1.009 3.010", "Hf#7": "-1.261 1.558 -2.024"}, "largest_force_left_eV/Å": 0.005}, "electrons_in_r²SCAN": {"net_spin_μB": 1, "moments_in_the_atoms'_spheres_μB": {"N#1": 0.27, "N#2": 0.28, "Hf#3": 0.07}, "least_gap_within_one_spin_at_the_k_point_eV": 1.63, "energies_of_other_net_spins_above_it_unrelaxed_eV": {"3 μB": 3.12}}, "top_of_the_host's_phonon_bands_in_r²SCAN": "820 cm⁻¹, from the force constants of a perfect cell of 144 sites. Those lack the long-range field of the longest longitudinal optical waves, which may lie higher, or in a gap. Without that field a gap among the optical bands can also close, and a mode in it then isn't listed.", "local_modes": [{"r²SCAN_wavenumber_cm⁻¹": 1879, "degeneracy": 1, "lies": "129% above the host's phonon bands", "motion": "It mainly stretches N#1–N#2.", "shares_of_its_kinetic_energy": {"N#1": 0.5, "N#2": 0.5}, "moves_for_a_longest_of_1": {"N#1": "-0.18 0.96 -0.20", "N#2": "0.21 -0.96 0.21"}, "changes_of_bonds_with_those_moves": {"N#1–N#2": 2.0, "N#2–Hf#3": 0.32, "N#2–Hf#5": -0.94, "N#2–Hf#6": -0.21, "N#1–Hf#3": 0.22, "N#1–Hf#4": -0.64, "N#1–Hf#7": -0.75}, "isotopes_in_r²SCAN": [{"change": "¹⁵N in place of ¹⁴N at N#2 and N#1", "wavenumber_cm⁻¹": 1816, "shift_cm⁻¹": -63.5}], "by_method_cm⁻¹": {"r²SCAN": 1879, "HSE06": 1987, "PBEsol": 1825, "RPBE": 1815}, "methods'_range_as_%_of_their_mean": 9.2}], "light_atoms_in_r²SCAN": [{"atom": "N#2", "neighbours_Å": {"N#1": 1.177, "Hf#3": 2.332, "Hf#5": 2.471, "Hf#6": 2.842}, "principal_axes": [{"axis": "-0.22 0.95 -0.21", "force_constant_eV/Å²": 92.0, "own_wavenumber_cm⁻¹": 1337, "quartiles_cm⁻¹": [180, 770, 1880]}, {"axis": "0.25 0.26 0.93", "force_constant_eV/Å²": 7.36, "own_wavenumber_cm⁻¹": 378, "quartiles_cm⁻¹": [290, 400, 430]}, {"axis": "0.94 0.15 -0.29", "force_constant_eV/Å²": 6.06, "own_wavenumber_cm⁻¹": 343, "quartiles_cm⁻¹": [320, 330, 370]}]}, {"atom": "N#1", "neighbours_Å": {"N#2": 1.177, "Hf#3": 2.271, "Hf#4": 2.466, "Hf#7": 2.848}, "principal_axes": [{"axis": "-0.18 0.96 -0.21", "force_constant_eV/Å²": 92.0, "own_wavenumber_cm⁻¹": 1337, "quartiles_cm⁻¹": [180, 740, 1880]}, {"axis": "0.93 0.10 -0.34", "force_constant_eV/Å²": 10.0, "own_wavenumber_cm⁻¹": 442, "quartiles_cm⁻¹": [410, 440, 460]}, {"axis": "0.31 0.25 0.92", "force_constant_eV/Å²": 5.0, "own_wavenumber_cm⁻¹": 312, "quartiles_cm⁻¹": [230, 280, 370]}]}], "bonds_by_method_Å": {"N#1–N#2": {"r²SCAN": 1.177, "HSE06": 1.167, "PBEsol": 1.186, "RPBE": 1.189}}, "host_crystal": {"primitive_cell_Å": ["5.1136 0.0000 -0.0068", "0.0000 5.1816 0.0000", "-0.8647 0.0000 5.2237"], "supercell_matrices": {"96 sites": [[0, 0, -2], [2, 0, 1], [-1, -2, 0]]}}, "run_times": ["r²SCAN relaxation, force constants and local modes, in VASP, in the small cell (96 atoms): 2,424 s on 32 vCPUs (Intel Xeon).", "HSE06 relaxation and displacements, in VASP, in the small cell (96 atoms): 6,739 s on 32 vCPUs (Intel Xeon).", "PBEsol relaxation and displacements, in VASP, in the small cell (96 atoms): 595 s on 32 vCPUs (Intel Xeon).", "RPBE relaxation and displacements, in VASP, in the small cell (96 atoms): 884 s on 32 vCPUs (AMD EPYC).", "r²SCAN single point at another spin, in VASP, in the small cell (96 atoms): 179 s on 32 vCPUs (AMD EPYC)."]}